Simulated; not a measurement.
{"property": "how strain changes a point defect's energies", "host": "rutile SnO2", "formula": "SnO2", "defect": "Re on a site of Sn", "symbol": "Re_Sn", "method": "Plane-wave PAW DFT, in a supercell of 120 sites with one k-point away from Γ, Gaussian smearing of 0.01 eV and no symmetry, at 0 K and without vibrations, dispersion or spin–orbit coupling. Each charge starts from its own lowest site, structure and spin, which a search of many sites, rebonded shapes and random moves had found in r²SCAN and HSE06, without strain. HSE06 relaxed the atoms to 0.005 eV/Å without strain, and to 0.01 at each strain of the series. DD-r²SCAN and r²SCAN each moved the atoms again, without strain. Each method has its own lattice and elastic constants, and its cutoff's middle is 510 eV in HSE06, 570 eV in DD-r²SCAN and 570 eV in r²SCAN. DD-r²SCAN is a dielectric-dependent global hybrid on r²SCAN, whose 24.3% of exact exchange is the inverse of r²SCAN's optical permittivity. G₀W₀ gives only the slope of the host's gap, on r²SCAN's orbitals and lattice and among 4×4×4 k-points, and warned that its gap or screening isn't converged. Each relaxed cell was searched for lower electronic states, with an open shell's net spin held. A strained one starts from the unstrained structure and magnetic order, so another form may come lower under strain. Dipoles come from the stress less the perfect supercell's, averaged over the defect's own symmetry. Charged formation energies have Kumagai and Oba's correction, with r²SCAN's static permittivity and its slope in the strain. Their dipoles take the band edge's own slope, in place of the program's estimated offset.", "known_error": "Against measurements, and as a share of their mean size, HSE06 missed the volumes of 12 dopants in Si, Ge, GaAs and diamond by 20% on average, the pressure shifts of 16 levels in Si, Ge, GaAs and InP by 19%, and the traceless dipoles of 6 defects in Si and diamond by 26%, with every clear sign right. Most of those levels' shifts are largely the band's own. No other host was checked, and so no oxide or nitride.", "definitions": "Strain and stress are positive in tension. The conventional cell's a lies along x and its b in the plane of x and y, and tensors are listed as xx, yy, zz, yz, xz and xy. The elastic dipole is minus the formation energy's slope in the strain, with the atoms' chemical potentials fixed. The relaxation volume is that energy's slope in the pressure, where 1 Å³ is 6.24 meV/GPa. It's the crystal's change of volume at a fixed number of sites. An atom's listed neighbours are only its nearest, and may leave out bonds that are over about a tenth longer. A charged defect's values depend on where its electrons go, and have the Fermi level tied to the valence band's top unless they name the conduction band. Where a strain splits either edge, dipoles and slopes take its mean, while the series takes the highest valence state and the lowest conduction one. Under biaxial strain the crystal is a film on the named plane with a free face, and under uniaxial stress a bar along the named direction with free sides, both by linear elasticity. The values hold only for the printed form and its copies under the host's symmetry. Any form on an unlike site or along an unlike bond wasn't strained, though it can lie close in energy and have slopes of the other sign.", "notes": ["By the search it can also take the charge +3, at which it wasn't strained.", "All the methods share a supercell and k-point that needn't have the host's symmetry. Where an unpaired electron has nearly equal orbitals to choose from, that can pick one or turn the dipole."], "host_crystal": {"space_group": "P4_2/mnm", "a_b_c_Å": {"HSE06": [4.755, 4.755, 3.188], "DD-r²SCAN": [4.721, 4.721, 3.172], "r²SCAN": [4.76, 4.76, 3.201]}, "volume_per_atom_Å3": {"HSE06": 12.01, "DD-r²SCAN": 11.78, "r²SCAN": 12.08}, "bulk_modulus_GPa": {"HSE06": 206, "DD-r²SCAN": 227, "r²SCAN": 203}, "elastic_constants_in_HSE06_GPa": {"C11": 259, "C12": 173, "C13": 155, "C33": 454, "C44": 101, "C66": 206}, "band_gap_eV": {"HSE06": 2.94, "DD-r²SCAN": 4.32, "r²SCAN": 1.78}, "gap_under_pressure_meV_per_GPa": {"HSE06": 55.0, "DD-r²SCAN": 53.7, "r²SCAN": 53.5, "G₀W₀": 69.0}, "dipole_to_add_per_unit_charge_for_the_conduction_band_in_HSE06_eV": [10.5, 10.5, 15.2, 0.0, 0.0, 0.0]}, "states": [{"charge": 2, "net_spin_μB": 1, "structure_in_HSE06": {"point_group_within_0.04_Å": "mmm", "in_words": "One Re has 6 O at 1.89 to 1.93 Å, and lies on a site of Sn, which in the perfect crystal has 6 neighbours at a mean 2.06 Å. The largest moments, in μB, are 0.77 on Re.", "nearest_atoms_Å": ["Re 0.00 0.00 0.00", "O -1.33 -1.33 0.00", "O 1.33 1.34 0.00", "O -0.88 0.88 1.48", "O 0.88 -0.88 -1.48", "O 0.88 -0.88 1.48", "O -0.88 0.88 -1.48"]}, "Bader_charges_and_volumes_in_HSE06": "Re +3.01 e and 9.4 Å³; the perfect host's O -1.32 e and 13.1 Å³; the perfect host's Sn +2.64 e and 9.8 Å³", "elastic_dipole_eV": {"HSE06": [-6.8, -6.8, -4.0, 0.0, 0.0, -3.0], "DD-r²SCAN": [-7.4, -7.4, -4.0, 0.0, 0.0, -2.9], "r²SCAN": [-6.7, -6.7, -3.5, 0.0, 0.0, -2.8]}, "relaxation_volume_Å3": {"HSE06": -4.9, "DD-r²SCAN": -4.8, "r²SCAN": -4.8}, "relaxation_volume_with_the_Fermi_level_at_the_conduction_band_Å3": {"HSE06": 12.7, "DD-r²SCAN": 12.5, "r²SCAN": 12.3}, "slopes_of_the_formation_energy": {"meV_per_%_of_biaxial_strain": {"(0 0 1)": {"HSE06": 107, "DD-r²SCAN": 119, "r²SCAN": 109}}, "meV_per_%_of_strain_under_uniaxial_stress": {"[1 0 0]": {"HSE06": 22, "DD-r²SCAN": 24, "r²SCAN": 22}}}}, {"charge": 1, "net_spin_μB": 2, "structure_in_HSE06": {"point_group_within_0.04_Å": "2/m", "in_words": "One Re has 6 O at 1.94 to 2.01 Å, and lies on a site of Sn, which in the perfect crystal has 6 neighbours at a mean 2.06 Å. The largest moments, in μB, are 1.52 on Re.", "nearest_atoms_Å": ["Re 0.00 0.00 0.00", "O -1.38 -1.38 0.00", "O 0.88 -0.88 1.49", "O 1.38 1.38 0.00", "O -0.88 0.88 -1.49", "O -0.91 0.90 1.54", "O 0.91 -0.91 -1.54"]}, "Bader_charges_and_volumes_in_HSE06": "Re +2.73 e and 10.3 Å³", "elastic_dipole_eV": {"HSE06": [-5.6, -5.6, -4.6, 1.0, -1.0, -2.3], "DD-r²SCAN": [-5.8, -5.8, -4.5, 1.1, -1.1, -2.2], "r²SCAN": [-5.5, -5.5, -4.1, 0.7, -0.7, -2.2]}, "relaxation_volume_Å3": {"HSE06": -4.3, "DD-r²SCAN": -3.9, "r²SCAN": -4.1}, "relaxation_volume_with_the_Fermi_level_at_the_conduction_band_Å3": {"HSE06": 4.6, "DD-r²SCAN": 4.7, "r²SCAN": 4.5}, "slopes_of_the_formation_energy": {"meV_per_%_of_biaxial_strain": {"(0 0 1)": {"HSE06": 81, "DD-r²SCAN": 85, "r²SCAN": 80}}, "meV_per_%_of_strain_under_uniaxial_stress": {"[1 0 0]": {"HSE06": 17, "DD-r²SCAN": 17, "r²SCAN": 16}}}}, {"charge": 0, "net_spin_μB": 3, "structure_in_HSE06": {"point_group_within_0.04_Å": "mmm", "in_words": "One Re has 6 O at 2.03 Å, and lies on a site of Sn, which in the perfect crystal has 6 neighbours at a mean 2.06 Å. The largest moments, in μB, are 2.35 on Re.", "nearest_atoms_Å": ["Re 0.00 0.00 0.00", "O -1.44 -1.44 0.00", "O -0.91 0.91 1.57", "O 0.91 -0.91 -1.57", "O 0.91 -0.91 1.57", "O 1.44 1.44 0.00", "O -0.91 0.91 -1.57"]}, "Bader_charges_and_volumes_in_HSE06": "Re +2.39 e and 11.6 Å³", "elastic_dipole_eV": {"HSE06": [-2.7, -2.7, -1.9, 0.0, 0.0, 0.0], "DD-r²SCAN": [-2.4, -2.4, -1.5, 0.0, 0.0, 0.1], "r²SCAN": [-2.5, -2.5, -1.7, 0.0, 0.0, 0.1]}, "relaxation_volume_Å3": {"HSE06": -2.0, "DD-r²SCAN": -1.6, "r²SCAN": -1.9}, "slopes_of_the_formation_energy": {"meV_per_%_of_biaxial_strain": {"(0 0 1)": {"HSE06": 41, "DD-r²SCAN": 38, "r²SCAN": 39}}, "meV_per_%_of_strain_under_uniaxial_stress": {"[1 0 0]": {"HSE06": 9, "DD-r²SCAN": 7, "r²SCAN": 8}}}}], "levels": [{"transition": "(+2/+1)", "above_the_valence_band_eV": {"HSE06": 1.79, "DD-r²SCAN": 2.14, "r²SCAN": 1.14}, "growth_of_its_distance_from_the_valence_band_meV_per_GPa": {"HSE06": 4, "DD-r²SCAN": 5, "r²SCAN": 4}, "growth_of_its_distance_from_the_conduction_band_meV_per_GPa": {"HSE06": 51, "DD-r²SCAN": 49, "r²SCAN": 49}}, {"transition": "(+1/0)", "notes": ["In r²SCAN it lies outside the gap."], "above_the_valence_band_eV": {"HSE06": 2.5, "DD-r²SCAN": 2.91, "r²SCAN": 1.85}, "growth_of_its_distance_from_the_valence_band_meV_per_GPa": {"HSE06": 14, "DD-r²SCAN": 15, "r²SCAN": 14}, "growth_of_its_distance_from_the_conduction_band_meV_per_GPa": {"HSE06": 41, "DD-r²SCAN": 39, "r²SCAN": 40}}], "agreement_of_the_methods": "Each of the defect's volumes and slopes has 3 methods. Of the 15 that aren't close to zero, they agree on every sign, and their range is a median 5% of the largest size. They agree on the order of the charges' volumes.", "series_in_HSE06": {"hydrostatic_pressure": {"volume_change_%": [-1.5, 0.0, 1.5], "pressure_GPa": [3.22, 0.0, -2.96], "band_gap_eV": [3.117, 2.944, 2.778], "charge_+2": {"change_in_formation_energy_meV": [-93, 0, 85], "the_same_at_the_conduction_band_meV": [252, 0, -248], "mean_distance_from_Re_to_its_6_nearest_O_Å": [1.91, 1.915, 1.92]}, "charge_+1": {"change_in_formation_energy_meV": [-82, 0, 79], "the_same_at_the_conduction_band_meV": [91, 0, -88], "mean_distance_from_Re_to_its_6_nearest_O_Å": [1.961, 1.967, 1.973]}, "charge_0": {"change_in_formation_energy_meV": [-39, 0, 39], "mean_distance_from_Re_to_its_6_nearest_O_Å": [2.019, 2.027, 2.035]}, "(+2/+1)_above_the_valence_band_eV": [1.797, 1.786, 1.779], "(+1/0)_above_the_valence_band_eV": [2.547, 2.503, 2.464]}, "biaxial_strain_on_(0 0 1)": {"strain_%": [-2.0, -1.0, 0.0, 1.0, 2.0], "stress_GPa": [-6.99, -3.38, 0.0, 3.14, 6.02], "volume_change_per_unit_strain": 1.32, "band_gap_eV": [3.184, 3.058, 2.944, 2.844, 2.76], "rise_of_the_valence_top_beyond_its_mean_slope_meV": [-8, -2, 0, -2, -9], "charge_+2": {"change_in_formation_energy_meV": [-237, -111, 0, 92, 167], "the_same_at_the_conduction_band_meV": [243, 117, 0, -108, -202], "mean_distance_from_Re_to_its_6_nearest_O_Å": [1.909, 1.912, 1.915, 1.918, 1.921]}, "charge_+1": {"change_in_formation_energy_meV": [-172, -83, 0, 75, 141], "the_same_at_the_conduction_band_meV": [67, 31, 0, -25, -43], "mean_distance_from_Re_to_its_6_nearest_O_Å": [1.958, 1.963, 1.967, 1.971, 1.976]}, "charge_0": {"change_in_formation_energy_meV": [-80, -41, 0, 42, 85], "mean_distance_from_Re_to_its_6_nearest_O_Å": [2.015, 2.021, 2.027, 2.033, 2.039]}, "(+2/+1)_above_the_valence_band_eV": [1.85, 1.814, 1.786, 1.768, 1.76], "(+1/0)_above_the_valence_band_eV": [2.596, 2.545, 2.503, 2.47, 2.448]}, "uniaxial_stress_along_[1 0 0]": {"strain_%": [-1.0, 0.0, 1.0], "stress_GPa": [-1.34, 0.0, 1.36], "volume_change_per_unit_strain": 0.27, "band_gap_eV": [2.968, 2.944, 2.923], "charge_+2": {"change_in_formation_energy_meV": [-27, 0, 18], "the_same_at_the_conduction_band_meV": [21, 0, -25], "mean_distance_from_Re_to_its_6_nearest_O_Å": [1.915, 1.915, 1.916]}, "charge_+1": {"change_in_formation_energy_meV": [-19, 0, 14], "the_same_at_the_conduction_band_meV": [5, 0, -7], "mean_distance_from_Re_to_its_6_nearest_O_Å": [1.966, 1.967, 1.968]}, "charge_0": {"change_in_formation_energy_meV": [-9, 0, 8], "mean_distance_from_Re_to_its_6_nearest_O_Å": [2.026, 2.027, 2.028]}, "(+2/+1)_above_the_valence_band_eV": [1.793, 1.786, 1.783], "(+1/0)_above_the_valence_band_eV": [2.513, 2.503, 2.497]}}, "run_times": ["HSE06 relaxation and search for lower states of the perfect supercell, in the DFT code (120 atoms): 27 s on one H200.", "HSE06 relaxation and search for lower states, in the DFT code, 3 runs (120 atoms): 25 to 42 s each on one H100.", "HSE06 relaxations and searches for lower states under strain of the perfect supercell, in the DFT code, 2 runs (120 atoms): 42 to 43 s each on one H200.", "HSE06 relaxations and searches for lower states under strain of the perfect supercell, in the DFT code (120 atoms): 67 s on one H100.", "HSE06 relaxations and searches for lower states under strain, in the DFT code, 3 runs (120 atoms): 128 to 248 s each on one H100.", "DD-r²SCAN relaxation and search for lower states of the perfect supercell, in the DFT code (120 atoms): 31 s on one H200.", "DD-r²SCAN relaxation and search for lower states, in the DFT code, 3 runs (120 atoms): 32 to 52 s each on one H100.", "r²SCAN relaxation and search for lower states of the perfect supercell, in the DFT code (120 atoms): 69 s on 8 vCPUs (AMD EPYC).", "r²SCAN relaxation and search for lower states, in the DFT code, 3 runs (120 atoms): 167 to 381 s each on 8 vCPUs (AMD EPYC 9755)."]}